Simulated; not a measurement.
{"material": "I-42d CuGaS₂(110) on Fm-3m BaS(100)", "family": "junctions of semiconductors and insulators", "design": {"substrate": "BaS", "film": "CuGaS2", "fit": 1}, "method": "One abrupt interface between two stoichiometric slabs in vacuum, at 0 K, with the film strained to the substrate. Indices are on the axes of each space group's standard setting. Each crystal was relaxed beforehand in r²SCAN+rVV10 in VASP. The learned potential PET-MAD ranked its faces and endings, and with D3 chose the arrangement, and but for magnetic metals and some other magnets set the film's thinning and inner displacements and each slab's far face, which DFT holds as they are. r²SCAN+rVV10 in our DFT code (PAW, 480 eV, dipole correction) relaxed up to 6 Å on each side of the interface, and the same atoms of each slab alone, for up to three pairs of endings. The values are those of the pair with the highest work of separation less the cost of its two cuts, which is the potential's less what the bare slabs gain in DFT. Band edges are those of the unstrained bulk crystals in HSE06, plus any spin–orbit shift from r²SCAN in VASP, lined up by the atoms' potentials in each slab's middle, and followed to the interface along any field there.", "check_against_measurements": {"summary": "The valence offsets were compared with published measurements on 103 pairs, whatever face was measured, and the conduction offsets on 40, many of them derived from measured gaps. They were 0.91 and 0.93 eV off (root mean square). Half of the valence offsets were within 0.38 eV, but 19 missed by over 1 eV, and the worst by 3.9 eV. Sorted afterwards, those with a face that is said to be made neutral by a partly filled plane, or with a warning of a field, did no better than predicting no change, and those with a gap of over 6 eV were about 1.2 eV off. The work and the dipole are unchecked. About a fifth of the library was added after this comparison: most of its magnets, ordered alloys and semimetals, every crystal of over 24 atoms, and those with Pr, Nd or a noble gas.", "properties": {"valence offset": {"bar": "missed, with a mean error in a change of 0.92 eV, against a bar of 0.35 and 1.76 for predicting no change", "least_change_taken_as_resolved": "0.95 eV"}, "conduction offset": {"bar": "missed, with a mean error in a change of 0.70 eV, against a bar of 0.35 and 1.42 for predicting no change", "least_change_taken_as_resolved": "0.95 eV"}}}, "known_limit": "Our DFT code often warns that a k-mesh, which is shifted off Γ, lacks the crystal's symmetry. For 107 bulk crystals with that warning, the HSE06 gaps were within 0.1 eV of VASP's. Its effect on the slabs is untested.", "warnings": ["Nothing tests how far the two crystals would react in time, or whether this interface could be grown. Other faces, endings or oxygen contents can give very different values."], "substrate": {"formula": "BaS", "space_group": "Fm-3m", "lattice_lengths_A": [6.388, 6.388, 6.388], "face": "(100)", "cells_in_the_ending": 1, "outer_planes_before_relaxing": "BaS, BaS at 3.2 Å", "on_the_relaxed_bare_face": "each element's outermost atom lies at a depth of 0.0 Å for Ba and 0.0 Å for S", "hse06_gap_eV": 3.07, "r2scan_rvv10_gap_without_spin_orbit_coupling_eV": 2.5, "spin_orbit_coupling_included": true, "bare_ionisation_energy_eV": 4.93, "bare_electron_affinity_eV": 1.86}, "film": {"formula": "CuGaS2", "space_group": "I-42d", "lattice_lengths_A": [5.306, 5.306, 10.462], "face": "(110)", "cells_in_the_ending": 1, "outer_planes_before_relaxing": "CuGaS₂, CuGaS₂ at 1.9 Å", "on_the_relaxed_bare_face": "each element's outermost atom lies at a depth of 0.0 Å for S, 0.8 Å for Ga and 0.8 Å for Cu", "note": "The lattice lengths are the unstrained crystal's, and the bare levels the strained film's.", "hse06_gap_eV": 2.18, "r2scan_rvv10_gap_without_spin_orbit_coupling_eV": 1.28, "spin_orbit_coupling_included": true, "bare_ionisation_energy_eV": 6.0, "bare_electron_affinity_eV": 3.82}, "fit": "3 cells of CuGaS₂(110) on 6 of BaS(100), with [1-11] along [001], in 122.4 Å² and 216 atoms; the film is strained by +4.9% and −0.8% in the plane and −1.4% along its normal", "values": {"valence_offset_eV": 0.91, "conduction_offset_eV": 0.03, "work_of_separation_J_per_m2": 0.56, "shortest_distance_across_A": 2.29, "interface_dipole_eV": 1.98, "alignment": "between types I and II, as the two conduction edges are nearly level"}, "standard_errors": {}, "definitions": {"valence_offset_eV": "The film's valence edge less the substrate's.", "conduction_offset_eV": "The film's conduction edge less the substrate's.", "work_of_separation_J_per_m2": "The energy to part the interface into two relaxed slabs, with the film still strained.", "shortest_distance_across_A": "The shortest distance between an atom of the substrate and one of the film.", "interface_dipole_eV": "How far joining raises the film's levels against the substrate's, from where a common vacuum level puts them."}, "search": ["the learned potential PET-MAD, with D3's dispersion, relaxed 32 placings, and has a work of separation of 0.59 J/m² for this one", "BaS ends, before relaxing and in one cell of its face, in BaS, BaS at 3.2 Å", "CuGaS₂ ends, before relaxing and in one cell of its face, in CuGaS₂, CuGaS₂ at 1.9 Å"], "other_endings": [], "bonding": "shortest distance across 2.29 Å (Cu–S, the film's atom first); contacts within 1.17 times their covalent radii and 0.7 Å of both atoms' shortest: Cu–S 0.8 per nm² at 2.29 Å, Ga–S 1.6 per nm² at 2.34–2.38 Å, S–Ba 4.9 per nm² at 3.05–3.67 Å, Cu–Ba 1.6 per nm² at 3.50–3.70 Å, Ga–Ba 0.8 per nm² at 3.80 Å", "structure": {"cell_A": [[4.517, 4.517, 0.0], [-13.551, 13.551, 0.0], [0.0, 0.0, 53.76]], "symbols": "Ba S Ba S Ba S Ba S Ba S Ba S Ba S Ba S Ba S Ba S Ba S Ba S Ba S Ba S Ba S Ba S Ba S Ba S Ba S Ba S Ba S Ba S Ba S Ba S Ba S Ba S Ba S Ba S Ba S Ba S Ba S Ba S Ba S Ba S Ba S Ba S S Cu Ga S S Cu Ga S S Cu Ga S S Cu Ga S S Cu Ga S S Cu Ga S S Cu Ga S S Cu Ga S S Cu Ga S S Cu Ga S S Cu Ga S S Cu Ga S S Cu Ga S S Cu Ga S S Cu Ga S S Cu Ga S S Cu Ga S S Cu Ga S S Cu Ga S S Cu Ga S S Cu Ga S S Cu Ga S S Cu Ga S S Cu Ga S S Cu Ga S S Cu Ga S S Cu Ga S S Cu Ga S S Cu Ga S S Cu Ga S S Cu Ga S S Cu Ga S S Cu Ga S S Cu Ga S S Cu Ga S S Cu Ga S", "substrate_atoms": 72, "positions_from_the_learned_potential_A": [[-6.77, 11.29, 7.23], [-9.03, 9.04, 7.23], [-9.03, 9.04, 10.37], [-6.77, 11.3, 10.36], [-6.78, 11.29, 13.57], [-4.52, 13.55, 13.57], [-4.52, 13.55, 16.77], [-6.78, 11.29, 16.77], [-6.75, 11.31, 19.93], [-8.98, 9.03, 19.99], [-9.09, 9.2, 23.32], [-6.65, 11.29, 22.9], [-11.29, 11.29, 7.23], [-9.03, 13.55, 7.23], [-9.03, 13.56, 10.37], [-11.29, 11.3, 10.36], [-6.78, 15.81, 13.57], [-9.03, 13.55, 13.57], [-9.03, 13.55, 16.77], [-6.78, 15.81, 16.77], [-6.79, 15.76, 19.91], [-9.07, 13.51, 19.91], [-9.08, 13.42, 23.1], [-6.85, 15.65, 22.92], [-2.26, 6.78, 7.23], [-4.51, 4.52, 7.23], [-4.51, 4.52, 10.37], [-2.26, 6.78, 10.36], [-2.26, 6.78, 13.57], [-0.0, 9.03, 13.57], [-0.0, 9.03, 16.77], [-2.26, 6.78, 16.77], [-2.24, 6.81, 20.03], [-4.49, 4.55, 20.01], [-4.51, 4.63, 23.24], [-2.23, 6.93, 23.17], [-6.77, 6.78, 7.23], [-4.51, 9.04, 7.23], [-4.51, 9.04, 10.37], [-6.77, 6.78, 10.36], [-2.26, 11.29, 13.57], [-4.52, 9.03, 13.57], [-4.52, 9.03, 16.77], [-2.26, 11.29, 16.77], [-6.73, 6.88, 19.98], [-4.41, 9.09, 20.0], [-4.38, 9.3, 23.22], [-6.59, 7.18, 23.35], [-11.29, 15.81, 7.23], [-13.55, 13.55, 7.23], [0.0, 0.0, 10.37], [2.26, 2.26, 10.36], [2.26, 2.26, 13.57], [0.0, 0.0, 13.57], [0.0, 0.0, 16.77], [2.26, 2.26, 16.77], [-11.32, 15.73, 19.95], [4.4, 4.51, 19.96], [-9.02, 17.8, 23.18], [-11.4, 15.59, 22.98], [-2.26, 2.26, 7.23], [0.0, 4.52, 7.23], [0.0, 4.52, 10.37], [-2.26, 2.26, 10.36], [2.26, 6.78, 13.57], [-0.0, 4.52, 13.57], [-0.0, 4.52, 16.77], [2.26, 6.78, 16.77], [2.21, 6.73, 19.97], [-0.06, 4.49, 20.02], [0.01, 4.25, 23.21], [2.0, 6.78, 23.61], [-5.37, 14.13, 46.23], [-7.15, 15.46, 45.73], [-10.76, 16.18, 45.75], [-9.16, 14.94, 46.53], [-11.39, 12.74, 44.4], [-9.31, 13.82, 44.56], [0.44, 0.76, 44.39], [-7.71, 11.98, 44.41], [-9.14, 14.95, 42.56], [2.77, 3.03, 42.58], [-7.03, 15.86, 42.57], [-5.39, 14.19, 42.54], [-7.65, 11.95, 40.71], [0.51, 0.78, 40.71], [-9.3, 13.6, 40.7], [-11.41, 12.68, 40.7], [-5.38, 14.18, 38.86], [-7.01, 15.83, 38.85], [2.74, 3.06, 38.87], [-9.15, 14.96, 38.85], [-11.41, 12.7, 37.01], [-9.27, 13.57, 37.01], [0.48, 0.8, 37.0], [-7.64, 11.92, 37.01], [-9.15, 14.94, 35.16], [2.77, 3.03, 35.15], [-7.05, 15.86, 35.17], [-5.39, 14.2, 35.15], [-7.65, 11.95, 33.32], [0.51, 0.78, 33.31], [-9.3, 13.6, 33.3], [-11.41, 12.68, 33.31], [-5.38, 14.18, 31.46], [-7.01, 15.83, 31.45], [2.74, 3.06, 31.47], [-9.15, 14.96, 31.45], [-11.4, 12.72, 29.68], [-9.25, 13.53, 29.54], [0.49, 0.84, 29.61], [-7.62, 11.89, 29.58], [-9.21, 15.16, 27.89], [2.73, 3.28, 27.8], [-7.07, 15.83, 27.87], [-5.39, 14.21, 27.77], [-7.85, 12.0, 25.8], [0.43, 0.53, 26.54], [-9.32, 13.2, 26.87], [-11.38, 12.75, 26.09], [-2.36, 8.1, 46.23], [-4.13, 9.44, 45.73], [-7.75, 10.16, 45.75], [-6.15, 8.92, 46.53], [-3.86, 11.23, 44.4], [-6.29, 7.79, 44.56], [-5.58, 12.81, 44.39], [-4.7, 5.96, 44.41], [-6.12, 8.93, 42.56], [-7.77, 10.56, 42.58], [-4.01, 9.84, 42.57], [-2.38, 8.17, 42.54], [-4.64, 5.92, 40.71], [-5.51, 12.82, 40.71], [-6.29, 7.58, 40.7], [-3.88, 11.17, 40.7], [-2.37, 8.16, 38.86], [-4.0, 9.81, 38.85], [-7.8, 10.59, 38.87], [-6.14, 8.93, 38.85], [-3.88, 11.19, 37.01], [-6.26, 7.55, 37.01], [-5.54, 12.85, 37.0], [-4.63, 5.9, 37.01], [-6.14, 8.92, 35.16], [-7.77, 10.56, 35.15], [-4.03, 9.84, 35.17], [-2.38, 8.18, 35.15], [-4.64, 5.92, 33.32], [-5.51, 12.82, 33.31], [-6.29, 7.58, 33.3], [-3.88, 11.17, 33.31], [-2.37, 8.16, 31.46], [-4.0, 9.81, 31.45], [-7.8, 10.59, 31.47], [-6.14, 8.93, 31.45], [-3.91, 11.13, 29.59], [-6.3, 7.57, 29.55], [-5.51, 12.81, 29.62], [-4.64, 5.91, 29.63], [-6.25, 8.77, 27.53], [-7.7, 10.55, 27.63], [-4.14, 9.66, 27.79], [-2.4, 8.14, 27.66], [-4.59, 5.84, 26.01], [-5.78, 12.4, 26.5], [-6.38, 7.13, 25.72], [-4.08, 11.03, 25.97], [0.65, 2.08, 46.23], [-1.12, 3.41, 45.73], [-0.22, 8.65, 45.75], [1.38, 7.41, 46.53], [-0.85, 5.21, 44.4], [1.23, 6.29, 44.56], [-2.57, 6.78, 44.39], [2.83, 4.45, 44.41], [1.4, 7.42, 42.56], [-0.24, 9.05, 42.58], [-1.0, 3.82, 42.57], [0.63, 2.15, 42.54], [2.89, 4.42, 40.71], [-2.5, 6.8, 40.71], [1.24, 6.07, 40.7], [-0.87, 5.15, 40.7], [0.64, 2.14, 38.86], [-0.99, 3.79, 38.85], [-0.27, 9.08, 38.87], [1.39, 7.43, 38.85], [-0.87, 5.17, 37.01], [1.27, 6.05, 37.01], [-2.53, 6.82, 37.0], [2.9, 4.4, 37.01], [1.39, 7.41, 35.16], [-0.24, 9.06, 35.15], [-1.02, 3.81, 35.17], [0.63, 2.16, 35.15], [2.89, 4.42, 33.32], [-2.5, 6.8, 33.31], [1.24, 6.07, 33.3], [-0.87, 5.15, 33.31], [0.64, 2.14, 31.46], [-0.99, 3.79, 31.45], [-0.27, 9.08, 31.47], [1.39, 7.43, 31.45], [-0.84, 5.25, 29.67], [1.28, 6.17, 29.52], [-2.54, 6.85, 29.56], [2.9, 4.5, 29.68], [1.5, 7.51, 27.66], [-0.28, 9.02, 27.82], [-0.95, 3.96, 27.79], [0.68, 2.29, 27.84], [2.96, 4.35, 25.86], [-2.51, 6.65, 25.43], [1.57, 6.11, 25.82], [-0.66, 5.33, 26.0]], "relaxed_positions_A": [[-6.77, 11.29, 7.23], [-9.03, 9.04, 7.23], [-9.03, 9.04, 10.37], [-6.77, 11.3, 10.36], [-6.78, 11.29, 13.57], [-4.52, 13.55, 13.57], [-4.52, 13.55, 16.77], [-6.78, 11.29, 16.77], [-6.75, 11.32, 19.92], [-8.98, 9.04, 19.99], [-9.08, 9.19, 23.27], [-6.65, 11.3, 22.89], [-11.29, 11.29, 7.23], [-9.03, 13.55, 7.23], [-9.03, 13.56, 10.37], [-11.29, 11.3, 10.36], [-6.78, 15.81, 13.57], [-9.03, 13.55, 13.57], [-9.03, 13.55, 16.77], [-6.78, 15.81, 16.77], [-6.79, 15.76, 19.9], [-9.07, 13.51, 19.91], [-9.07, 13.41, 23.08], [-6.86, 15.65, 22.92], [-2.26, 6.78, 7.23], [-4.51, 4.52, 7.23], [-4.51, 4.52, 10.37], [-2.26, 6.78, 10.36], [-2.26, 6.78, 13.57], [0.0, 9.03, 13.57], [0.0, 9.03, 16.77], [-2.26, 6.78, 16.77], [-2.24, 6.81, 20.01], [-4.49, 4.55, 20.02], [-4.51, 4.63, 23.23], [-2.22, 6.94, 23.15], [-6.77, 6.78, 7.23], [-4.51, 9.04, 7.23], [-4.51, 9.04, 10.37], [-6.77, 6.78, 10.36], [-2.26, 11.29, 13.57], [-4.52, 9.03, 13.57], [-4.52, 9.03, 16.77], [-2.26, 11.29, 16.77], [-6.72, 6.88, 19.97], [-4.41, 9.09, 20.0], [-4.36, 9.31, 23.22], [-6.57, 7.18, 23.34], [-11.29, 15.81, 7.23], [-13.55, 13.55, 7.23], [0.0, 0.0, 10.37], [2.26, 2.26, 10.36], [2.26, 2.26, 13.57], [0.0, 0.0, 13.57], [0.0, 0.0, 16.77], [2.26, 2.26, 16.77], [-11.32, 15.73, 19.94], [4.4, 4.51, 19.97], [-9.02, 17.8, 23.17], [-11.4, 15.58, 22.97], [-2.26, 2.26, 7.23], [0.0, 4.52, 7.23], [0.0, 4.52, 10.37], [-2.26, 2.26, 10.36], [2.26, 6.78, 13.57], [0.0, 4.52, 13.57], [0.0, 4.52, 16.77], [2.26, 6.78, 16.77], [2.21, 6.74, 19.95], [-0.06, 4.49, 20.03], [0.02, 4.25, 23.19], [2.0, 6.78, 23.62], [-5.37, 14.13, 46.25], [-7.14, 15.46, 45.75], [-10.75, 16.18, 45.77], [-9.15, 14.94, 46.55], [-11.38, 12.74, 44.41], [-9.3, 13.82, 44.58], [0.45, 0.76, 44.4], [-7.7, 11.98, 44.43], [-9.13, 14.95, 42.58], [2.78, 3.03, 42.6], [-7.02, 15.86, 42.59], [-5.38, 14.19, 42.56], [-7.64, 11.95, 40.73], [0.52, 0.78, 40.73], [-9.3, 13.6, 40.71], [-11.4, 12.68, 40.72], [-5.38, 14.19, 38.88], [-7.01, 15.83, 38.87], [2.75, 3.06, 38.89], [-9.15, 14.96, 38.87], [-11.4, 12.7, 37.03], [-9.27, 13.58, 37.03], [0.49, 0.8, 37.02], [-7.63, 11.93, 37.02], [-9.14, 14.94, 35.18], [2.78, 3.04, 35.17], [-7.04, 15.86, 35.19], [-5.38, 14.21, 35.17], [-7.64, 11.95, 33.33], [0.52, 0.78, 33.33], [-9.3, 13.6, 33.32], [-11.4, 12.68, 33.33], [-5.38, 14.19, 31.48], [-7.01, 15.83, 31.47], [2.75, 3.06, 31.49], [-9.15, 14.96, 31.47], [-11.39, 12.72, 29.69], [-9.25, 13.55, 29.59], [0.5, 0.84, 29.62], [-7.62, 11.89, 29.59], [-9.21, 15.15, 27.92], [2.75, 3.25, 27.8], [-7.05, 15.83, 27.88], [-5.39, 14.2, 27.79], [-7.85, 11.98, 25.81], [0.39, 0.51, 26.56], [-9.32, 13.21, 26.86], [-11.4, 12.75, 26.1], [-2.35, 8.1, 46.25], [-4.13, 9.44, 45.75], [-7.74, 10.16, 45.77], [-6.14, 8.92, 46.55], [-3.85, 11.23, 44.41], [-6.29, 7.79, 44.58], [-5.58, 12.81, 44.4], [-4.69, 5.96, 44.43], [-6.12, 8.93, 42.58], [-7.76, 10.56, 42.6], [-4.01, 9.84, 42.59], [-2.37, 8.17, 42.56], [-4.63, 5.92, 40.73], [-5.5, 12.82, 40.73], [-6.29, 7.58, 40.71], [-3.87, 11.17, 40.72], [-2.37, 8.16, 38.88], [-3.99, 9.81, 38.87], [-7.79, 10.59, 38.89], [-6.13, 8.94, 38.87], [-3.88, 11.19, 37.03], [-6.25, 7.55, 37.03], [-5.53, 12.85, 37.02], [-4.62, 5.9, 37.02], [-6.13, 8.92, 35.18], [-7.76, 10.56, 35.17], [-4.03, 9.84, 35.19], [-2.37, 8.18, 35.17], [-4.63, 5.92, 33.33], [-5.5, 12.82, 33.33], [-6.29, 7.58, 33.32], [-3.87, 11.17, 33.33], [-2.37, 8.16, 31.48], [-3.99, 9.81, 31.47], [-7.79, 10.59, 31.49], [-6.13, 8.94, 31.47], [-3.91, 11.13, 29.61], [-6.3, 7.57, 29.55], [-5.5, 12.8, 29.64], [-4.64, 5.91, 29.64], [-6.24, 8.78, 27.55], [-7.71, 10.54, 27.64], [-4.13, 9.67, 27.8], [-2.4, 8.14, 27.67], [-4.58, 5.85, 26.02], [-5.8, 12.4, 26.5], [-6.36, 7.13, 25.71], [-4.07, 11.05, 25.98], [0.66, 2.08, 46.25], [-1.12, 3.41, 45.75], [-0.21, 8.65, 45.77], [1.39, 7.41, 46.55], [-0.84, 5.21, 44.41], [1.24, 6.29, 44.58], [-2.57, 6.79, 44.4], [2.84, 4.45, 44.43], [1.41, 7.42, 42.58], [-0.24, 9.05, 42.6], [-1.0, 3.82, 42.59], [0.64, 2.15, 42.56], [2.9, 4.42, 40.73], [-2.49, 6.8, 40.73], [1.24, 6.07, 40.71], [-0.86, 5.15, 40.72], [0.65, 2.14, 38.88], [-0.98, 3.79, 38.87], [-0.26, 9.08, 38.89], [1.39, 7.43, 38.87], [-0.86, 5.17, 37.03], [1.27, 6.05, 37.03], [-2.52, 6.82, 37.02], [2.9, 4.4, 37.02], [1.4, 7.41, 35.18], [-0.23, 9.06, 35.17], [-1.02, 3.81, 35.19], [0.64, 2.16, 35.17], [2.9, 4.42, 33.33], [-2.49, 6.8, 33.33], [1.24, 6.07, 33.32], [-0.86, 5.15, 33.33], [0.65, 2.14, 31.48], [-0.98, 3.79, 31.47], [-0.26, 9.08, 31.49], [1.39, 7.43, 31.47], [-0.85, 5.24, 29.67], [1.27, 6.16, 29.54], [-2.54, 6.85, 29.57], [2.9, 4.49, 29.69], [1.49, 7.5, 27.68], [-0.28, 9.03, 27.84], [-0.96, 3.96, 27.78], [0.68, 2.29, 27.85], [2.93, 4.35, 25.87], [-2.52, 6.63, 25.4], [1.56, 6.12, 25.82], [-0.67, 5.33, 26.0]], "largest_force_eV_per_A": 0.036}, "run_times": ["structure search with the learned potential PET-MAD and D3 (216 atoms): 297 s on 16 vCPUs (AMD EPYC).", "r²SCAN+rVV10 potentials and edges of a bulk crystal in our DFT code, 2 runs (2 to 8 atoms): 5 to 7 s each on 16 vCPUs (AMD EPYC).", "HSE06 band edges of a bulk crystal in our DFT code, 2 runs (2 to 8 atoms): 8 to 11 s each on 16 vCPUs (AMD EPYC).", "r²SCAN+rVV10 relaxation of a slab in our DFT code (216 atoms): 496 s on 60 vCPUs (Intel Xeon).", "r²SCAN+rVV10 single point of a slab in our DFT code (216 atoms): 389 s on 60 vCPUs (Intel Xeon).", "r²SCAN+rVV10 relaxation of a slab in our DFT code, 2 runs (72 to 144 atoms): 77 to 380 s each on 16 vCPUs (AMD EPYC).", "r²SCAN+rVV10 single point of a slab in our DFT code, 2 runs (72 to 144 atoms): 65 to 211 s each on 16 vCPUs (AMD EPYC)."]}